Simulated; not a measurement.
{"series": "O replaced by 2 X (6.0 per nm²), on bare amorphous InGaZnO₄", "what_changes": "the halogen X", "about": "These values are gathered from the members' own records, and the series may have further members that aren't given here. A pair of members is compared in the methods that have both. The methods disagree on it if two put it in opposite orders, each by more than any stated margin, and it's otherwise too close to tell if one is within that margin. Signs are counted likewise. A percentage is null where the mean size is within the margin. Agreement between methods doesn't show that they're right.", "quantities": [{"quantity": "the mean energy of O(surface) + 2 HX(g) → 2 X(surface) + H₂O(g), in eV", "methods_and_checks": ["r²SCAN+rVV10, on the lowest structures that a search on learned potentials and DFT's relaxations found. A mean or a change counts from the starting surface. RPBE, rev-vdW-DF2 and HSE06 are single points on the r²SCAN+rVV10 structures and lattice, and of those only rev-vdW-DF2 has dispersion. The cell keeps the untreated lattice, so a modified layer can be strained. Energies have no zero-point, thermal or spin–orbit terms, and none is a barrier. These values haven't been checked against measurements."], "members": [{"member": "F", "note": "Back bonds broken in the cell, besides those of the atoms that were exchanged: 0. Added atoms that lie beneath a neighbour: 4. New bonds among the surface's own atoms: 1 Zn–O.", "r²SCAN+rVV10": -1.9, "RPBE": -1.21, "rev-vdW-DF2": -1.53, "HSE06": -1.58}, {"member": "Cl", "note": "Back bonds broken in the cell, besides those of the atoms that were exchanged: 5. Added atoms that lie beneath a neighbour: 3. Atoms other than H, N, O, S and halogens that lie over 1.2 Å from the starting places that they best match: 2 Ga (up to 5.6 Å; 1 lifted by over 1.5 Å, and at most 4.1), 1 In (up to 3.7 Å) and 2 Zn (up to 4.6 Å). New bonds among the surface's own atoms: 2 In–O, 2 Zn–O and 1 Ga–O.", "r²SCAN+rVV10": -2.11, "RPBE": -1.55, "rev-vdW-DF2": -1.93, "HSE06": -1.91}, {"member": "Br", "note": "Back bonds broken in the cell, besides those of the atoms that were exchanged: 3. Added atoms that lie beneath a neighbour: 4. Atoms other than H, N, O, S and halogens that lie over 1.2 Å from the starting places that they best match: 2 Ga (up to 7.5 Å; 2 lifted by over 1.5 Å, and at most 4.0), 1 In (up to 6.4 Å; 1 lifted by over 1.5 Å, and at most 2.9) and 3 Zn (up to 4.7 Å; 2 lifted by over 1.5 Å, and at most 2.7). New bonds among the surface's own atoms: 2 Zn–O and 2 Ga–O.", "r²SCAN+rVV10": -2.3, "RPBE": -1.75, "rev-vdW-DF2": -2.14, "HSE06": -2.11}], "agreement": {"margin": 0.03, "all methods": {"on_each_member's_sign": {"agree": 3, "disagree": 0}, "on_each_pair's_order": {"agree": 3, "disagree": 0}}, "RPBE against r²SCAN+rVV10": {"on_each_member's_sign": {"agree": 3, "disagree": 0}, "on_each_pair's_order": {"agree": 3, "disagree": 0}, "mean_difference": 0.6, "mean_absolute_difference_as_percent_of_the_mean_size": 28.5, "mean_absolute_difference_in_changes_between_members_as_percent_of_their_mean_size": 35.0}, "rev-vdW-DF2 against r²SCAN+rVV10": {"on_each_member's_sign": {"agree": 3, "disagree": 0}, "on_each_pair's_order": {"agree": 3, "disagree": 0}, "mean_difference": 0.237, "mean_absolute_difference_as_percent_of_the_mean_size": 11.3, "mean_absolute_difference_in_changes_between_members_as_percent_of_their_mean_size": 52.5}, "HSE06 against r²SCAN+rVV10": {"on_each_member's_sign": {"agree": 3, "disagree": 0}, "on_each_pair's_order": {"agree": 3, "disagree": 0}, "mean_difference": 0.237, "mean_absolute_difference_as_percent_of_the_mean_size": 11.3, "mean_absolute_difference_in_changes_between_members_as_percent_of_their_mean_size": 32.5}}}, {"quantity": "the rise of the vacuum level over the slab's inside, in eV", "methods_and_checks": ["r²SCAN+rVV10, on the lowest structures that a search on learned potentials and DFT's relaxations found. A mean or a change counts from the starting surface. RPBE, rev-vdW-DF2 and HSE06 are single points on the r²SCAN+rVV10 structures and lattice, and of those only rev-vdW-DF2 has dispersion. The cell keeps the untreated lattice, so a modified layer can be strained. Energies have no zero-point, thermal or spin–orbit terms, and none is a barrier. These values haven't been checked against measurements. A rebuilt layer's shift of levels depends on the structure that its search ended in, which all the methods share. In 76 such layers a second search moved it by a mean 22% (0.24 eV) in r²SCAN+rVV10, and by up to 2 eV, with a change of sign. It moved 78 plain overlayers' shifts by a mean 4%, and seven of those by 0.05 to 0.5 eV."], "members": [{"member": "F", "r²SCAN+rVV10": 0.29, "RPBE": 0.32, "rev-vdW-DF2": 0.33, "HSE06": 0.3}, {"member": "Cl", "r²SCAN+rVV10": 1.41, "RPBE": 1.43, "rev-vdW-DF2": 1.29, "HSE06": 1.47}, {"member": "Br", "r²SCAN+rVV10": 0.63, "RPBE": 0.65, "rev-vdW-DF2": 0.51, "HSE06": 0.66}], "agreement": {"margin": 0.03, "all methods": {"on_each_member's_sign": {"agree": 3, "disagree": 0}, "on_each_pair's_order": {"agree": 3, "disagree": 0}}, "RPBE against r²SCAN+rVV10": {"on_each_member's_sign": {"agree": 3, "disagree": 0}, "on_each_pair's_order": {"agree": 3, "disagree": 0}, "mean_difference": 0.0233, "mean_absolute_difference_as_percent_of_the_mean_size": 3.0, "mean_absolute_difference_in_changes_between_members_as_percent_of_their_mean_size": 0.9}, "rev-vdW-DF2 against r²SCAN+rVV10": {"on_each_member's_sign": {"agree": 3, "disagree": 0}, "on_each_pair's_order": {"agree": 3, "disagree": 0}, "mean_difference": -0.0667, "mean_absolute_difference_as_percent_of_the_mean_size": 12.0, "mean_absolute_difference_in_changes_between_members_as_percent_of_their_mean_size": 14.3}, "HSE06 against r²SCAN+rVV10": {"on_each_member's_sign": {"agree": 3, "disagree": 0}, "on_each_pair's_order": {"agree": 3, "disagree": 0}, "mean_difference": 0.0333, "mean_absolute_difference_as_percent_of_the_mean_size": 4.3, "mean_absolute_difference_in_changes_between_members_as_percent_of_their_mean_size": 4.5}}}, {"quantity": "the energy to take off InX₃(g), in eV", "methods_and_checks": ["r²SCAN+rVV10. Each value is one local removal from the lowest structure that a search found, with ligands from within 5 Å. What stays behind was only relaxed, so a value is an upper bound, and can jump by several eV between members with the atom that was within reach and how well its hole heals. All the methods share those structures, so their agreement doesn't make such a jump a trend in etching. None has been checked against a measurement. RPBE, rev-vdW-DF2 and HSE06 are single points on the r²SCAN+rVV10 structures and lattice, and of those only rev-vdW-DF2 has dispersion. The cell keeps the untreated lattice, so a modified layer can be strained. Energies have no zero-point, thermal or spin–orbit terms, and none is a barrier."], "members": [{"member": "F", "note": "Bonds cut: 2 In–O, 2 Ga–F and 1 Zn–F. It had 3 of its 3 ligands already.", "r²SCAN+rVV10": 5.58, "RPBE": 3.52, "rev-vdW-DF2": 4.68, "HSE06": 4.76}, {"member": "Cl", "note": "Bonds cut: 2 In–O, 2 In–Cl and 2 Ga–Cl. It had 3 of its 3 ligands, but by the net change it left 2 of those behind, and took 2 from other atoms.", "r²SCAN+rVV10": 0.98, "RPBE": -0.27, "rev-vdW-DF2": 0.77, "HSE06": 0.14}, {"member": "Br", "note": "Bonds cut: 1 In–O and 1 Ga–Br. It had 3 of its 3 ligands already.", "r²SCAN+rVV10": 3.49, "RPBE": 1.27, "rev-vdW-DF2": 2.93, "HSE06": 2.39}], "agreement": {"margin": 0.03, "all methods": {"on_each_member's_sign": {"agree": 2, "disagree": 1}, "on_each_pair's_order": {"agree": 3, "disagree": 0}}, "RPBE against r²SCAN+rVV10": {"on_each_member's_sign": {"agree": 2, "disagree": 1}, "on_each_pair's_order": {"agree": 3, "disagree": 0}, "mean_difference": -1.84, "mean_absolute_difference_as_percent_of_the_mean_size": 55.0, "mean_absolute_difference_in_changes_between_members_as_percent_of_their_mean_size": 21.1}, "rev-vdW-DF2 against r²SCAN+rVV10": {"on_each_member's_sign": {"agree": 3, "disagree": 0}, "on_each_pair's_order": {"agree": 3, "disagree": 0}, "mean_difference": -0.557, "mean_absolute_difference_as_percent_of_the_mean_size": 16.6, "mean_absolute_difference_in_changes_between_members_as_percent_of_their_mean_size": 15.0}, "HSE06 against r²SCAN+rVV10": {"on_each_member's_sign": {"agree": 3, "disagree": 0}, "on_each_pair's_order": {"agree": 3, "disagree": 0}, "mean_difference": -0.92, "mean_absolute_difference_as_percent_of_the_mean_size": 27.5, "mean_absolute_difference_in_changes_between_members_as_percent_of_their_mean_size": 6.1}}}, {"quantity": "the energy to take off GaX₃(g), in eV", "methods_and_checks": ["r²SCAN+rVV10. Each value is one local removal from the lowest structure that a search found, with ligands from within 5 Å. What stays behind was only relaxed, so a value is an upper bound, and can jump by several eV between members with the atom that was within reach and how well its hole heals. All the methods share those structures, so their agreement doesn't make such a jump a trend in etching. None has been checked against a measurement. RPBE, rev-vdW-DF2 and HSE06 are single points on the r²SCAN+rVV10 structures and lattice, and of those only rev-vdW-DF2 has dispersion. The cell keeps the untreated lattice, so a modified layer can be strained. Energies have no zero-point, thermal or spin–orbit terms, and none is a barrier."], "members": [{"member": "F", "note": "Bonds cut: 1 Ga–O, 1 Ga–F, 2 Zn–F and 1 In–F. It had 3 of its 3 ligands already.", "r²SCAN+rVV10": 4.63, "RPBE": 2.25, "rev-vdW-DF2": 3.67, "HSE06": 3.56}, {"member": "Cl", "note": "Bonds cut: 1 Ga–Cl and 1 In–Cl. It had 3 of its 3 ligands already.", "r²SCAN+rVV10": 0.85, "RPBE": -0.24, "rev-vdW-DF2": 0.68, "HSE06": 0.17}, {"member": "Br", "note": "Bonds cut: 1 Ga–O and 2 Zn–Br. It had 3 of its 3 ligands already.", "r²SCAN+rVV10": 2.74, "RPBE": 1.29, "rev-vdW-DF2": 2.31, "HSE06": 2.11}], "agreement": {"margin": 0.03, "all methods": {"on_each_member's_sign": {"agree": 2, "disagree": 1}, "on_each_pair's_order": {"agree": 3, "disagree": 0}}, "RPBE against r²SCAN+rVV10": {"on_each_member's_sign": {"agree": 2, "disagree": 1}, "on_each_pair's_order": {"agree": 3, "disagree": 0}, "mean_difference": -1.64, "mean_absolute_difference_as_percent_of_the_mean_size": 59.9, "mean_absolute_difference_in_changes_between_members_as_percent_of_their_mean_size": 34.1}, "rev-vdW-DF2 against r²SCAN+rVV10": {"on_each_member's_sign": {"agree": 3, "disagree": 0}, "on_each_pair's_order": {"agree": 3, "disagree": 0}, "mean_difference": -0.52, "mean_absolute_difference_as_percent_of_the_mean_size": 19.0, "mean_absolute_difference_in_changes_between_members_as_percent_of_their_mean_size": 20.9}, "HSE06 against r²SCAN+rVV10": {"on_each_member's_sign": {"agree": 3, "disagree": 0}, "on_each_pair's_order": {"agree": 3, "disagree": 0}, "mean_difference": -0.793, "mean_absolute_difference_as_percent_of_the_mean_size": 29.0, "mean_absolute_difference_in_changes_between_members_as_percent_of_their_mean_size": 11.6}}}, {"quantity": "the energy to take off ZnX₂(g), in eV", "methods_and_checks": ["r²SCAN+rVV10. Each value is one local removal from the lowest structure that a search found, with ligands from within 5 Å. What stays behind was only relaxed, so a value is an upper bound, and can jump by several eV between members with the atom that was within reach and how well its hole heals. All the methods share those structures, so their agreement doesn't make such a jump a trend in etching. None has been checked against a measurement. RPBE, rev-vdW-DF2 and HSE06 are single points on the r²SCAN+rVV10 structures and lattice, and of those only rev-vdW-DF2 has dispersion. The cell keeps the untreated lattice, so a modified layer can be strained. Energies have no zero-point, thermal or spin–orbit terms, and none is a barrier."], "members": [{"member": "F", "note": "Bonds cut: 2 Zn–O, 1 Zn–F and 2 Ga–F. It had 2 of its 2 ligands already.", "r²SCAN+rVV10": 3.65, "RPBE": 1.92, "rev-vdW-DF2": 2.93, "HSE06": 2.82}, {"member": "Cl", "note": "Bonds cut: 2 Zn–O, 2 Zn–Cl and 1 Ga–Cl. It had 2 of its 2 ligands, but by the net change it left 1 of those behind, and took 1 from other atoms.", "r²SCAN+rVV10": 2.34, "RPBE": 0.96, "rev-vdW-DF2": 1.96, "HSE06": 1.63}, {"member": "Br", "note": "Bonds cut: 2 Zn–O, 1 Zn–Br and 1 Ga–Br. It had 2 of its 2 ligands already.", "r²SCAN+rVV10": 2.92, "RPBE": 1.08, "rev-vdW-DF2": 2.47, "HSE06": 1.93}], "agreement": {"margin": 0.03, "all methods": {"on_each_member's_sign": {"agree": 3, "disagree": 0}, "on_each_pair's_order": {"agree": 3, "disagree": 0}}, "RPBE against r²SCAN+rVV10": {"on_each_member's_sign": {"agree": 3, "disagree": 0}, "on_each_pair's_order": {"agree": 3, "disagree": 0}, "mean_difference": -1.65, "mean_absolute_difference_as_percent_of_the_mean_size": 55.6, "mean_absolute_difference_in_changes_between_members_as_percent_of_their_mean_size": 35.1}, "rev-vdW-DF2 against r²SCAN+rVV10": {"on_each_member's_sign": {"agree": 3, "disagree": 0}, "on_each_pair's_order": {"agree": 3, "disagree": 0}, "mean_difference": -0.517, "mean_absolute_difference_as_percent_of_the_mean_size": 17.4, "mean_absolute_difference_in_changes_between_members_as_percent_of_their_mean_size": 26.0}, "HSE06 against r²SCAN+rVV10": {"on_each_member's_sign": {"agree": 3, "disagree": 0}, "on_each_pair's_order": {"agree": 3, "disagree": 0}, "mean_difference": -0.843, "mean_absolute_difference_as_percent_of_the_mean_size": 28.4, "mean_absolute_difference_in_changes_between_members_as_percent_of_their_mean_size": 21.4}}}]}